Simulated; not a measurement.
{"material": "Im-3m Ta(100) on P2₁/c TaON(11-1)", "family": "metals on semiconductors and insulators", "design": {"substrate": "TaON", "film": "Ta", "fit": 1}, "method": "One abrupt interface between two stoichiometric slabs in vacuum, at 0 K, with the film strained to the substrate. Indices are on the axes of each space group's standard setting. Each crystal was relaxed beforehand in r²SCAN+rVV10 in VASP. The learned potential PET-MAD ranked its faces and endings, and with D3 chose the arrangement, and but for magnetic metals and some other magnets set the film's thinning and inner displacements and each slab's far face, which DFT holds as they are. r²SCAN+rVV10 in our DFT code (PAW, 480 eV, dipole correction) relaxed up to 6 Å on each side of the interface, and the same atoms of each slab alone, for up to three pairs of endings. The values are those of the pair with the highest work of separation less the cost of its two cuts, which is the potential's less what the bare slabs gain in DFT. Band edges are those of the unstrained bulk crystals in HSE06, plus any spin–orbit shift from r²SCAN in VASP, lined up by the atoms' potentials in each slab's middle, and followed to the interface along any field there.", "check_against_measurements": {"summary": "The barriers were compared with published measurements on 249 pairs, whatever face was measured and with a pair's two barriers related by its measured gap, and were 0.45 eV off for electrons and 0.53 for holes (root mean square), with the largest misses on wide gaps. Their differences between two substrates under one metal beat predicting none, though for electrons only narrowly without the gaps of over 5 eV, but those between two metals on one substrate didn't: they were 0.44 eV off against 0.38, though 70% of those measured at 0.2 eV or more had the right sign. The works were compared with those of 62 pairs, mostly from liquid drops on ceramics or glass and then raised by 28% (the median by which the solid metals' calculated surface energies exceed their liquids' measured surface tensions), and were 0.76 J/m² too high on average, most of all on nitrides, SiC and diamond, and their differences were worse than predicting none (1.04 against 0.54 J/m²). The dipole is unchecked. Where two metals' barriers were calculated to differ by 0.65 eV or more, the measured difference was typically a third of that, so a ranking of metals is the calculation's, and may not hold in real contacts. The 25 electron barriers that were calculated at 0.6 eV or less, with 1.5 eV or more for holes, were 0.5 eV too low on average. About a fifth of the library was added after this comparison: most of its magnets, ordered alloys and semimetals, every crystal of over 24 atoms, and those with Pr, Nd or a noble gas. Eleven electron barriers with those metals, seven of them Cr's, were then 0.77 eV off, or 0.43 without Cr on BN, which was 2.2 eV too low. Three more were stopped unfinished.", "properties": {"electron barrier": {"bar": "missed, with an error in a change of substrate of 0.63 eV, against a bar of 0.40 and 1.31 for predicting no change", "least_change_taken_as_resolved": "0.65 eV"}, "hole barrier": {"bar": "missed, with an error in a change of substrate of 0.80 eV, against a bar of 0.40 and 1.71 for predicting no change", "least_change_taken_as_resolved": "0.8 eV"}}, "failed": {"a barrier's change between two metals on one substrate": "an error of 0.44 eV, against a bar of 0.40 and 0.38 for predicting no change", "work of separation": "an error in a change of 1.04 J/m², against a bar of 0.45 and 0.54 for predicting no change"}}, "known_limit": "Against measurements of liquid metals on crystals with a gap, this method's works of separation did worse than predicting no change. They are those of ideal, clean faces, and can be many times the measured ones, above all on diamond, SiC and nitrides.", "warnings": ["Nothing tests how far the two crystals would react in time, or whether this interface could be grown. Other faces, endings or oxygen contents can give very different values."], "substrate": {"formula": "TaON", "space_group": "P2_1/c", "lattice_lengths_A": [4.957, 5.031, 5.174], "face": "(11-1)", "cells_in_the_ending": 1, "outer_planes_before_relaxing": "O, N₂ at 0.4 Å, Ta₂O at 1.0 Å, Ta₂O at 1.4 Å", "on_the_relaxed_bare_face": "each element's outermost atom lies at a depth of 0.0 Å for O, 0.3 Å for N and 0.8 Å for Ta", "hse06_gap_eV": 3.08, "r2scan_rvv10_gap_without_spin_orbit_coupling_eV": 2.31, "spin_orbit_coupling_included": true, "bare_ionisation_energy_eV": 7.29, "bare_electron_affinity_eV": 4.21}, "film": {"formula": "Ta", "space_group": "Im-3m", "lattice_lengths_A": [3.294, 3.294, 3.294], "face": "(100)", "cells_in_the_ending": 1, "outer_planes_before_relaxing": "Ta, Ta at 1.6 Å", "note": "The lattice lengths are the unstrained crystal's, and the bare levels the strained film's.", "bare_work_function_eV": 4.13}, "fit": "4 cells of Ta(100) on 1 of TaON(11-1), with [010] along [101], in 41.5 Å² and 100 atoms; the film is strained by −0.2% and −4.2% in the plane and +3.2% along its normal", "values": {"electron_barrier_eV": 0.38, "hole_barrier_eV": 2.7, "work_of_separation_J_per_m2": 3.37, "shortest_distance_across_A": 2.07, "interface_dipole_eV": -0.46}, "standard_errors": {}, "definitions": {"electron_barrier_eV": "The substrate's conduction edge less the Fermi level.", "hole_barrier_eV": "The Fermi level less the substrate's valence edge.", "work_of_separation_J_per_m2": "The energy to part the interface into two relaxed slabs, with the film still strained.", "shortest_distance_across_A": "The shortest distance between an atom of the substrate and one of the film.", "interface_dipole_eV": "How far joining raises the film's levels against the substrate's, from where a common vacuum level puts them."}, "search": ["the learned potential PET-MAD, with D3's dispersion, relaxed 32 placings, and has a work of separation of 3.48 J/m² for this one", "TaON ends, before relaxing and in one cell of its face, in O, N₂ at 0.4 Å, Ta₂O at 1.0 Å, Ta₂O at 1.4 Å"], "other_endings": [], "bonding": "shortest distance across 2.07 Å (Ta–O, the film's atom first); contacts within 1.17 times their covalent radii and 0.7 Å of both atoms' shortest: Ta–O 9.6 per nm² at 2.07–2.35 Å, Ta–N 7.2 per nm² at 2.10–2.29 Å", "structure": {"cell_A": [[6.544, 0.0, 0.0], [3.104, 6.344, 0.0], [0.0, 0.0, 43.2]], "symbols": "O N N Ta O Ta Ta O Ta N N O O N N Ta O Ta Ta O Ta N N O O N N Ta O Ta Ta O Ta N N O O N N Ta O Ta Ta O Ta N N O O N N Ta O Ta Ta O Ta N N O O N N Ta O Ta Ta O Ta N N O Ta Ta Ta Ta Ta Ta Ta Ta Ta Ta Ta Ta Ta Ta Ta Ta Ta Ta Ta Ta Ta Ta Ta Ta Ta Ta Ta Ta", "substrate_atoms": 72, "positions_from_the_learned_potential_A": [[4.09, 2.14, 7.1], [1.19, 1.32, 7.4], [5.75, 4.39, 7.44], [5.87, 2.36, 7.87], [5.66, 0.14, 7.86], [4.27, 5.79, 8.11], [7.48, 5.06, 8.42], [2.9, 4.21, 8.15], [2.66, 2.19, 8.45], [3.01, 0.14, 8.88], [7.35, 3.15, 9.12], [4.77, 2.34, 9.47], [3.97, 6.03, 10.04], [7.83, 5.36, 10.43], [2.56, 2.02, 10.62], [5.97, 6.26, 10.92], [5.7, 4.27, 11.13], [7.72, 3.4, 11.16], [4.4, 2.72, 11.39], [6.41, 1.86, 11.47], [9.21, 6.25, 11.66], [3.02, 4.14, 11.92], [4.26, 0.79, 12.15], [1.55, 0.07, 12.48], [7.42, 3.72, 13.15], [4.73, 3.01, 13.48], [9.07, 6.0, 13.71], [2.87, 3.9, 13.97], [2.6, 1.92, 14.2], [4.59, 1.08, 14.24], [1.28, 0.36, 14.45], [6.38, 5.86, 14.49], [6.11, 3.89, 14.72], [6.45, 1.78, 14.98], [4.24, 4.77, 15.21], [8.1, 4.06, 15.54], [4.32, 1.37, 16.21], [1.63, 0.65, 16.55], [5.96, 3.65, 16.78], [6.31, 1.54, 17.04], [9.14, 5.91, 17.27], [4.59, 5.07, 17.31], [7.83, 4.35, 17.51], [3.27, 3.51, 17.55], [3.0, 1.53, 17.79], [6.45, 5.77, 18.04], [7.68, 2.42, 18.27], [4.99, 1.71, 18.61], [4.32, 5.36, 19.28], [8.16, 4.65, 19.63], [2.85, 1.28, 19.85], [6.29, 5.51, 20.1], [6.05, 3.55, 20.39], [1.49, 2.7, 20.34], [4.71, 1.97, 20.55], [6.7, 1.16, 20.62], [2.99, 5.53, 20.84], [3.35, 3.42, 21.07], [4.55, 0.05, 21.37], [5.0, 5.72, 21.72], [7.86, 2.89, 22.38], [5.0, 2.25, 22.64], [2.83, 5.21, 22.9], [3.25, 3.2, 23.14], [2.99, 1.11, 23.74], [4.95, 0.3, 23.48], [4.65, 5.96, 23.66], [6.73, 5.06, 23.93], [6.4, 3.03, 23.76], [6.76, 1.07, 24.22], [4.52, 4.13, 24.54], [2.08, 3.11, 24.85], [6.16, 1.41, 36.1], [7.75, 3.0, 34.58], [6.16, 1.41, 32.88], [7.76, 3.0, 31.16], [6.17, 1.4, 29.48], [7.73, 3.0, 27.82], [6.06, 1.37, 26.13], [2.89, 1.41, 36.1], [4.48, 3.0, 34.58], [2.89, 1.41, 32.88], [4.49, 3.0, 31.16], [2.89, 1.4, 29.51], [4.44, 2.97, 27.84], [3.04, 1.42, 25.88], [2.8, 4.59, 36.1], [4.4, 6.17, 34.58], [2.81, 4.58, 32.88], [4.4, 6.17, 31.16], [2.81, 4.59, 29.47], [4.47, 6.24, 27.72], [2.94, 4.5, 26.06], [6.07, 4.59, 36.1], [7.67, 6.17, 34.58], [6.08, 4.58, 32.88], [7.67, 6.17, 31.16], [6.08, 4.59, 29.48], [7.68, 6.11, 27.78], [5.95, 4.59, 26.04]], "relaxed_positions_A": [[4.09, 2.14, 7.1], [1.19, 1.32, 7.4], [5.75, 4.39, 7.44], [5.87, 2.36, 7.87], [5.66, 0.14, 7.86], [4.27, 5.79, 8.11], [7.48, 5.06, 8.42], [2.9, 4.21, 8.15], [2.66, 2.19, 8.45], [3.01, 0.14, 8.88], [7.35, 3.15, 9.12], [4.77, 2.34, 9.47], [3.97, 6.03, 10.04], [7.83, 5.36, 10.43], [2.56, 2.02, 10.62], [5.97, 6.26, 10.92], [5.7, 4.27, 11.13], [7.72, 3.4, 11.16], [4.4, 2.72, 11.39], [6.41, 1.86, 11.47], [9.21, 6.25, 11.66], [3.02, 4.14, 11.92], [4.26, 0.79, 12.15], [1.55, 0.07, 12.48], [7.42, 3.72, 13.15], [4.73, 3.01, 13.48], [9.07, 6.0, 13.71], [2.87, 3.9, 13.97], [2.6, 1.92, 14.2], [4.59, 1.08, 14.24], [1.28, 0.36, 14.45], [6.38, 5.86, 14.49], [6.11, 3.89, 14.72], [6.45, 1.78, 14.98], [4.24, 4.77, 15.21], [8.1, 4.06, 15.54], [4.32, 1.37, 16.21], [1.63, 0.65, 16.55], [5.96, 3.65, 16.78], [6.31, 1.54, 17.04], [9.14, 5.91, 17.27], [4.59, 5.07, 17.31], [7.83, 4.35, 17.51], [3.27, 3.51, 17.55], [3.0, 1.53, 17.79], [6.45, 5.77, 18.04], [7.68, 2.42, 18.27], [4.99, 1.71, 18.61], [4.32, 5.36, 19.28], [8.16, 4.65, 19.61], [2.85, 1.28, 19.84], [6.3, 5.52, 20.11], [6.06, 3.55, 20.38], [1.49, 2.71, 20.37], [4.71, 1.98, 20.56], [6.7, 1.14, 20.61], [2.99, 5.52, 20.84], [3.36, 3.43, 21.06], [4.56, 0.05, 21.38], [5.0, 5.73, 21.71], [7.86, 2.85, 22.38], [5.02, 2.26, 22.62], [2.82, 5.22, 22.9], [3.26, 3.22, 23.15], [3.0, 1.11, 23.74], [4.94, 0.31, 23.51], [4.66, 5.97, 23.66], [6.72, 5.05, 23.9], [6.39, 3.03, 23.81], [6.79, 1.05, 24.21], [4.53, 4.12, 24.55], [2.08, 3.13, 24.83], [6.12, 1.43, 36.08], [7.72, 3.01, 34.57], [6.13, 1.42, 32.87], [7.72, 3.01, 31.15], [6.13, 1.42, 29.46], [7.69, 3.02, 27.79], [6.03, 1.4, 26.14], [2.85, 1.43, 36.08], [4.45, 3.01, 34.57], [2.86, 1.42, 32.87], [4.45, 3.01, 31.15], [2.86, 1.43, 29.48], [4.42, 3.0, 27.84], [3.0, 1.45, 25.88], [2.77, 4.6, 36.08], [4.36, 6.18, 34.57], [2.77, 4.6, 32.87], [4.37, 6.18, 31.15], [2.78, 4.61, 29.43], [4.43, 6.27, 27.75], [2.92, 4.53, 26.12], [6.04, 4.6, 36.08], [7.64, 6.18, 34.57], [6.04, 4.6, 32.87], [7.64, 6.18, 31.15], [6.06, 4.6, 29.45], [7.66, 6.14, 27.74], [5.9, 4.67, 26.07]], "largest_force_eV_per_A": 0.07}, "run_times": ["structure search with the learned potential PET-MAD and D3 (100 atoms): 155 s on 16 vCPUs (AMD EPYC).", "r²SCAN+rVV10 potentials and edges of a bulk crystal in our DFT code (12 atoms): 6 s on 16 vCPUs (AMD EPYC).", "HSE06 band edges of a bulk crystal in our DFT code (12 atoms): 8 s on 16 vCPUs (AMD EPYC).", "r²SCAN+rVV10 relaxation of a slab in our DFT code, 3 runs (28 to 100 atoms): 26 to 282 s each on 16 vCPUs (AMD EPYC).", "r²SCAN+rVV10 single point of a slab in our DFT code, 3 runs (28 to 100 atoms): 28 to 216 s each on 16 vCPUs (AMD EPYC, Intel Xeon)."]}